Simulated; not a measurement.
{"material": "amorphous Ge₁₄As₁₀S₄₆.₄Te₂₉.₆", "family": "chalcogenide glasses", "design": {"Ge": 14, "As": 10, "Sb": 0, "Si": 0, "Ga": 0, "chalcogens": {"S": 61, "Te": 39}}, "nominal_atomic_percent": {"Ge": 14, "As": 10, "S": 46.36, "Te": 29.64}, "method": "One small cell of this glass, which a learned potential quenched from the melt. r²SCAN-D3 in the DFT code relaxed the atoms without spin, in a cell whose volume the potential had set, and HSE06 was run on the result. A gap lies between a cell's highest filled and lowest empty levels at Γ. The gap without tail states leaves about four orbitals per hundred atoms out of each band. The formation energy is from the elements' crystals, with no correction. The quench is many orders of magnitude faster than any real melt's, and the glass has no hydrogen or pores, so a deposited film may be denser or lighter. This composition may crystallise or unmix when it is really melted. In tests r²SCAN-D3 lowered the potential's resting cells by 20 to 75 meV/atom, so the potential's structures are approximate.", "check_against_measurements": "None of these values has been checked against measurements.", "atoms_in_the_cell": {"As": 8, "Ge": 11, "S": 36, "Te": 23}, "shows_crystalline_order": false, "formation_energy_ev_per_atom": -0.063, "r2scan_gap_ev": 0.483, "r2scan_gap_without_tail_states_ev": 1.419, "hse06_gap_ev": 0.776, "hse06_gap_without_tail_states_ev": 1.878, "relaxation": {"converged": true, "steps": 21, "energy_change_ev": -3.089, "largest_force_left_ev_per_angstrom": 0.056}, "structure_from_the_learned_potential": {"cubic_cell_side_angstrom": 13.386, "positions_angstrom": {"As": [[9.261, 8.086, 7.575], [1.648, 2.856, 1.189], [3.29, 0.336, 8.995], [2.517, 6.117, 10.075], [7.364, 10.065, 2.227], [8.763, 10.675, 5.47], [9.23, 11.855, 8.697], [1.006, 11.608, 2.022]], "Ge": [[3.879, 9.535, 2.021], [10.765, 5.726, 5.656], [4.006, 2.631, 0.454], [4.506, 12.399, 6.527], [5.333, 7.35, 3.13], [6.023, 4.221, 1.935], [0.523, 5.821, 12.574], [3.896, 9.177, 7.482], [2.762, 0.135, 3.724], [12.553, 2.562, 3.828], [1.968, 7.044, 6.811]], "S": [[1.98, 9.855, 0.934], [11.461, 3.301, 2.01], [2.41, 12.445, 7.317], [11.26, 6.595, 3.655], [8.424, 11.663, 3.483], [5.356, 11.182, 2.327], [11.163, 3.916, 10.742], [4.189, 6.972, 7.124], [5.432, 0.073, 8.285], [9.067, 8.098, 9.789], [2.614, 13.202, 1.494], [11.874, 10.097, 3.139], [12.215, 0.343, 3.748], [3.538, 8.444, 3.929], [1.757, 11.562, 4.188], [6.079, 5.086, 9.878], [5.347, 10.357, 6.23], [5.437, 2.056, 2.08], [12.186, 0.139, 13.091], [1.733, 7.488, 11.691], [4.064, 9.834, 9.567], [11.227, 6.935, 7.468], [8.543, 5.492, 5.412], [0.815, 6.313, 8.609], [4.333, 1.502, 11.904], [4.986, 7.878, 0.968], [8.188, 4.646, 1.604], [8.554, 12.568, 6.642], [5.193, 5.227, 3.759], [4.792, 0.23, 4.669], [1.774, 9.272, 6.738], [4.85, 4.692, 0.091], [7.768, 6.408, 7.08], [7.228, 8.382, 3.777], [11.231, 10.952, 8.349], [1.197, 5.959, 5.066]], "Te": [[11.655, 8.585, 0.267], [12.277, 13.284, 6.117], [6.548, 9.008, 9.756], [11.582, 10.004, 11.237], [2.751, 2.613, 7.735], [0.325, 2.564, 8.984], [10.276, 0.783, 9.528], [1.561, 3.769, 11.31], [13.215, 7.93, 4.011], [7.871, 2.066, 9.516], [5.848, 6.861, 11.392], [11.703, 3.358, 6.163], [8.356, 0.456, 0.051], [1.25, 5.427, 1.62], [9.214, 2.761, 2.698], [1.857, 2.648, 3.952], [8.749, 4.535, 10.323], [0.073, 11.955, 11.798], [11.394, 6.087, 12.174], [10.47, 12.319, 0.959], [11.576, 10.54, 5.614], [7.198, 11.883, 11.811], [4.573, 12.533, 12.363]]}}, "structure_relaxed_by_dft": {"cubic_cell_side_angstrom": 13.386, "positions_angstrom": {"As": [[8.752, 7.436, 7.329], [1.759, 2.878, 1.086], [2.628, 0.683, 8.938], [2.665, 7.254, 10.143], [7.278, 9.989, 2.222], [8.662, 10.649, 5.507], [9.13, 11.945, 8.56], [1.072, 11.81, 2.075]], "Ge": [[3.916, 9.427, 2.287], [10.941, 5.77, 5.403], [4.177, 2.527, 0.425], [4.131, 12.457, 6.846], [5.548, 7.192, 3.063], [6.401, 3.988, 1.787], [0.734, 5.916, 12.603], [3.492, 9.197, 7.568], [2.765, 0.288, 3.898], [12.656, 2.627, 3.989], [1.579, 7.089, 6.992]], "S": [[2.005, 9.895, 1.284], [11.823, 3.597, 2.146], [1.977, 12.505, 7.385], [11.43, 6.644, 3.389], [8.581, 11.449, 3.41], [5.321, 11.069, 2.774], [10.837, 3.33, 10.595], [3.844, 7.0, 7.291], [4.825, 0.082, 8.694], [8.927, 7.934, 9.523], [2.837, 13.286, 1.706], [12.014, 10.175, 3.158], [11.995, 0.58, 3.546], [3.762, 8.085, 4.063], [1.526, 11.881, 4.316], [6.253, 5.073, 9.732], [5.038, 10.452, 6.572], [5.659, 1.89, 2.04], [12.662, 13.375, 12.363], [1.679, 7.886, 12.085], [3.356, 9.489, 9.775], [11.034, 7.221, 7.098], [8.703, 5.402, 5.116], [0.694, 6.989, 9.034], [4.256, 1.195, 11.985], [5.051, 7.954, 1.0], [8.545, 4.336, 1.416], [8.379, 12.614, 6.514], [5.526, 5.047, 3.571], [4.64, 0.402, 5.109], [1.501, 9.319, 6.578], [5.249, 4.468, 13.335], [8.247, 5.203, 7.11], [7.467, 8.196, 3.634], [11.361, 11.66, 8.129], [0.731, 5.858, 5.465]], "Te": [[11.282, 8.71, 13.215], [11.739, 13.295, 6.059], [6.658, 8.84, 9.676], [11.608, 9.938, 10.746], [2.451, 2.985, 7.6], [0.147, 3.304, 9.062], [10.125, 1.015, 9.46], [1.71, 3.775, 11.428], [13.223, 8.13, 3.908], [7.592, 1.913, 9.78], [5.904, 6.773, 11.317], [11.534, 3.296, 6.253], [8.81, 0.301, 0.021], [1.727, 5.444, 1.578], [9.757, 2.362, 2.443], [1.961, 2.836, 3.951], [8.58, 4.253, 10.744], [0.39, 11.45, 11.333], [11.538, 6.11, 12.418], [11.106, 12.364, 0.535], [11.563, 10.579, 5.586], [7.394, 11.918, 11.691], [5.055, 12.458, 12.912]]}}, "run_times": ["a learned potential's quench at 0.5 K/ps in LAMMPS, 4 melts to a run, 4 runs (399 to 401 atoms): 5,087 to 6,364 s each on 4 vCPUs (AMD EPYC).", "a learned potential's quench of 6 small cells in LAMMPS (80 atoms): 367 s on 4 vCPUs (AMD EPYC).", "r²SCAN-D3 relaxation, 6 runs (78 to 82 atoms): 122 to 375 s each on 16 vCPUs (AMD EPYC).", "r²SCAN-D3 single point, 6 runs (78 to 82 atoms): 7 to 15 s each on 16 vCPUs (AMD EPYC, Intel Xeon).", "HSE06 single point, 6 runs (78 to 82 atoms): 32 to 45 s each on 16 vCPUs (AMD EPYC, Intel Xeon)."]}